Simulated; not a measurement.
{"subject": "Diffusion of C along the Σ7 (21-30)[0001] symmetric tilt boundary of Ru (hcp)", "series": ["Solutes and the host's own atoms diffusing along the Σ7 (21-30)[0001] symmetric tilt boundary of Ru (hcp), in which the moving element changes", "Diffusion of C along grain boundaries of Ru (hcp), in which the boundary changes", "Diffusion of C along the Σ7 (21-30)[0001] symmetric tilt boundary of metals, in which the host changes"], "method": "Plane-wave PAW r²SCAN, at a cutoff of 450 eV, with no spin–orbit coupling, zero-point energy, tunnelling or entropy. The periodic cell has 108 sites and one defect, 8.3 Å from its images. Its size is fixed, as are the atoms at its second boundary, 12.2 Å away. The perfect crystal's cell has 96 sites, and meshes that are about as dense. A learned potential proposed the defect's forms and the hops between them, some of several atoms at once, within about 4.5 Å of the boundary. An optimiser of ours then relaxed on r²SCAN's forces the forms that might be lowest, and the forms and saddles of the lowest routes, aiming at 0.03 eV/Å, on 6 k-points and with a Gaussian smearing of 0.25 eV. Those runs had no spin. Hops in which atoms pass from site to site in a ring round the cell were left out. Each relaxed hop was traced from end to end, in steps that move no atom by more than about 1 Å, so a short one may have no points but its ends and its top. No frequencies were calculated. Each energy is a single point on 39 k-points, with a search for lower electronic states, extrapolated from a smearing of 0.15 eV. There the program solves a few k-points and interpolates to the rest, and the search's trials take a coarser mesh. The other methods are such single points on r²SCAN's deciding structures, on 39 k-points, scaled to their own volume of Ru: PBEsol (390 eV, lengths × 0.9954) and RPBE (390 eV, lengths × 1.0116). Lengths, charges and moments are r²SCAN's. A route is a chain of hops that carries C on without end, at least partly along the named direction, and its migration barrier is its highest point over that defect's lowest form. Each activation energy counts from the lowest state in its own cell, so where the boundary binds the mover it can have a higher one than the crystal and still carry more. An activation energy adds the cost of forming that defect from the lowest state of C in the same cell, with the host's atoms taken from or given to the perfect crystal. C was made to travel only as an interstitial.", "known_errors": "In random cases without a gap, a second search, twice as hard and on another potential, changed the easiest direction's value by 0.03 eV on average (2% of the mean value), and by over 0.1 eV in 4 of 32, and the other direction's by 0.02 eV on average (1% of the mean value), and by over 0.1 eV in 3 of 32. In tests, mostly of metals' grain boundaries, a new search in a cell of about twice the area changed the easiest direction's value by 0.15 eV on average (8% of the mean value), and by over 0.1 eV in 7 of 12, and the other direction's by 0.13 eV on average (6% of the mean value), and by over 0.1 eV in 3 of 11. One ordered boundary or interface at 0 K isn't a real one, which is more disordered and has many routes.", "lab_check": "This sort missed its lab check, of activation energies in metals. Differences between guests in one metal were off by 0.41 eV, or 148% of their measured size. Differences between metals' self-diffusion were off by 0.50 eV, or 54% of their measured size. Most guests' measurements are of the triple product, which includes segregation, and were compared with the route's top over the guest in the perfect crystal. The median of three of our higher-energy boundaries stood for a polycrystal. Each was taken in its easiest direction, though a real polycrystal needs the harder ones too.", "clean_boundary": {"method": "r²SCAN", "crystal": "hcp", "sigma": 7, "disorientation_deg": 21.79, "energy_J_m2": 1.841, "excess_volume_A": 0.29, "work_of_separation_J_m2": 5.22, "roomiest_hole_radius_A": 2.02, "roomiest_hole_radius_in_the_bulk_A": 1.89, "repeat_in_coincidence_cells": 1, "found_by": "A search of 1,330 trials on interatomic potentials, ranked by the learned PET-MAD, varied the grains' slide, the boundary's number of atoms and its repeat, at the crystal's composition. r²SCAN relaxed the lowest candidates, and this is the lowest of those that ended soundly, or the simplest that ties with it."}, "in_the_perfect_crystal": [{"defect": "C on a site", "searched": {"PET-MAD": {"starts": 5, "forms": 1}, "r²SCAN": {"forms": 1}}, "forms": [{"form": "A", "C": {"neighbours_A": {"Ru": [1.97, 1.97, 1.98, 1.98, 2.21]}, "next_atom_beyond_those_A": 3.15, "Voronoi_volume_A3": 11.5, "from_the_nearest_Ru_site_A": 1.59, "Bader_charge_e": -0.76}, "over_the_lowest_form_eV": {"r²SCAN": 0.0}}], "lowest_form_over_the_lowest_state_of_C_here_eV": {"r²SCAN": 1.9, "PBEsol": 2.12, "RPBE": 1.84}}, {"defect": "C as an interstitial", "searched": {"PET-MAD": {"starts": 23, "forms": 2, "paths": 15}, "r²SCAN": {"forms": 1, "paths": 1, "further_tops_looked_at": 1}}, "forms": [{"form": "A", "C": {"neighbours_A": {"Ru": [2.0, 2.0, 2.0, 2.0, 2.0, 2.0]}, "next_atom_beyond_those_A": 3.34, "Voronoi_volume_A3": 8.0, "Bader_charge_e": -0.9}, "over_the_lowest_form_eV": {"r²SCAN": 0.0}}], "lowest_form_over_the_lowest_state_of_C_here_eV": {"r²SCAN": 0.0, "PBEsol": 0.0, "RPBE": 0.0}, "main_hops": [{"hop": 1, "between_forms": ["A", "A"], "atoms_that_move_A": [["C", 2.13]], "C_at_the_top": {"neighbours_A": {"Ru": [1.83, 1.83, 1.83]}, "next_atom_beyond_those_A": 2.65, "Voronoi_volume_A3": 9.3, "Bader_charge_e": -0.63}, "top_over_its_two_ends_eV": {"r²SCAN": [1.46, 1.46]}, "top_over_the_lowest_form_eV": {"r²SCAN": 1.46}}], "lowest_route_in_any_direction": {"hops_in_a_repeat": 2, "repeat_A": 4.26, "highest_hop": 1, "migration_barrier_eV": {"r²SCAN": 1.46, "PBEsol": 1.58, "RPBE": 1.39}}}], "at_the_boundary": [{"defect": "C on a site", "searched": {"PET-MAD": {"starts": 35, "forms": 19}, "r²SCAN": {"forms": 1}}, "forms": [{"form": "A", "C": {"height_A": 0.39, "neighbours_A": {"Ru": [2.0, 2.08, 2.1, 2.17, 2.19]}, "next_atom_beyond_those_A": 2.84, "Voronoi_volume_A3": 11.7, "from_the_nearest_Ru_site_A": 1.2, "Bader_charge_e": -0.78}, "over_the_lowest_form_eV": {"r²SCAN": 0.0}}], "lowest_form_over_the_lowest_state_of_C_here_eV": {"r²SCAN": 0.77, "PBEsol": 0.8, "RPBE": 0.77}}, {"defect": "C as an interstitial", "searched": {"PET-MAD": {"starts": 94, "forms": 26, "paths": 312}, "r²SCAN": {"forms": 10, "paths": 12, "further_tops_looked_at": 8}}, "forms": [{"form": "A", "C": {"height_A": 0.62, "neighbours_A": {"Ru": [1.98, 1.99, 2.0, 2.1, 2.13]}, "next_atom_beyond_those_A": 2.72, "Voronoi_volume_A3": 10.0, "Bader_charge_e": -0.79}, "over_the_lowest_form_eV": {"r²SCAN": 0.0}}, {"form": "B", "C": {"height_A": 0.86, "neighbours_A": {"Ru": [1.97, 2.05, 2.09, 2.12, 2.13]}, "next_atom_beyond_those_A": 2.6, "Voronoi_volume_A3": 9.7, "Bader_charge_e": -0.79}, "over_the_lowest_form_eV": {"r²SCAN": 0.08}}, {"form": "C", "C": {"height_A": 2.11, "neighbours_A": {"Ru": [1.94, 2.02, 2.1, 2.11, 2.13]}, "next_atom_beyond_those_A": 2.73, "Voronoi_volume_A3": 9.7, "Bader_charge_e": -0.77}, "over_the_lowest_form_eV": {"r²SCAN": 0.09}}, {"form": "D", "C": {"height_A": 2.23, "neighbours_A": {"Ru": [1.96, 1.99, 2.0, 2.03, 2.05, 2.16]}, "next_atom_beyond_those_A": 3.28, "Voronoi_volume_A3": 8.5, "Bader_charge_e": -0.9}, "over_the_lowest_form_eV": {"r²SCAN": 0.64}}, {"form": "E", "C": {"height_A": 2.12, "neighbours_A": {"Ru": [1.9, 2.0, 2.0, 2.18, 2.19, 2.28]}, "next_atom_beyond_those_A": 2.9, "Voronoi_volume_A3": 9.3, "Bader_charge_e": -0.83}, "over_the_lowest_form_eV": {"r²SCAN": 0.99}}, {"form": "F", "C": {"height_A": 0.75, "neighbours_A": {"Ru": [1.94, 1.94, 1.99, 2.03, 2.05, 2.19]}, "next_atom_beyond_those_A": 3.18, "Voronoi_volume_A3": 8.4, "Bader_charge_e": -0.88}, "over_the_lowest_form_eV": {"r²SCAN": 1.18}}, {"form": "G", "C": {"height_A": 0.49, "neighbours_A": {"Ru": [1.91, 1.93, 2.03, 2.06, 2.07]}, "next_atom_beyond_those_A": 2.53, "Voronoi_volume_A3": 8.9, "Bader_charge_e": -0.82}, "over_the_lowest_form_eV": {"r²SCAN": 1.25}}], "lowest_form_over_the_lowest_state_of_C_here_eV": {"r²SCAN": 0.0, "PBEsol": 0.0, "RPBE": 0.0}, "main_hops": [{"hop": 1, "between_forms": ["A", "A"], "atoms_that_move_A": [["C", 0.97]], "C_at_the_top": {"height_A": 0.61, "neighbours_A": {"Ru": [1.96, 1.97, 2.09, 2.13, 2.17, 2.17]}, "next_atom_beyond_those_A": 2.88, "Voronoi_volume_A3": 9.2, "Bader_charge_e": -0.86}, "top_over_its_two_ends_eV": {"r²SCAN": [0.08, 0.08]}, "top_over_the_lowest_form_eV": {"r²SCAN": 0.08}}, {"hop": 2, "between_forms": ["B", "B"], "atoms_that_move_A": [["C", 0.96]], "C_at_the_top": {"height_A": 0.9, "neighbours_A": {"Ru": [1.93, 1.98, 2.05]}, "next_atom_beyond_those_A": 2.44, "Voronoi_volume_A3": 9.8, "Bader_charge_e": -0.78}, "top_over_its_two_ends_eV": {"r²SCAN": [0.06, 0.06]}, "top_over_the_lowest_form_eV": {"r²SCAN": 0.13}}, {"hop": 3, "between_forms": ["A", "B"], "atoms_that_move_A": [["C", 1.97]], "C_at_the_top": {"height_A": 0.15, "neighbours_A": {"Ru": [1.89, 1.9, 1.95]}, "next_atom_beyond_those_A": 2.55, "Voronoi_volume_A3": 11.5, "Bader_charge_e": -0.64}, "top_over_its_two_ends_eV": {"r²SCAN": [0.72, 0.64]}, "top_over_the_lowest_form_eV": {"r²SCAN": 0.72}}, {"hop": 4, "between_forms": ["B", "E"], "atoms_that_move_A": [["C", 2.21]], "C_at_the_top": {"height_A": 1.78, "neighbours_A": {"Ru": [1.88, 1.91, 2.02, 2.03]}, "next_atom_beyond_those_A": 2.57, "Voronoi_volume_A3": 10.4, "Bader_charge_e": -0.72}, "top_over_its_two_ends_eV": {"r²SCAN": [1.07, 0.16]}, "top_over_the_lowest_form_eV": {"r²SCAN": 1.15}}, {"hop": 5, "between_forms": ["G", "F"], "atoms_that_move_A": [["C", 0.73]], "C_at_the_top": {"height_A": 0.6, "neighbours_A": {"Ru": [1.93, 1.97, 2.0, 2.02, 2.03, 2.3]}, "next_atom_beyond_those_A": 2.86, "Voronoi_volume_A3": 8.5, "Bader_charge_e": -0.86}, "top_over_its_two_ends_eV": {"r²SCAN": [0.01, 0.08]}, "top_over_the_lowest_form_eV": {"r²SCAN": 1.26}}, {"hop": 6, "between_forms": ["F", "D"], "atoms_that_move_A": [["C", 2.54]], "C_at_the_top": {"height_A": 1.45, "neighbours_A": {"Ru": [1.85, 1.91, 1.94, 2.23, 2.32]}, "next_atom_beyond_those_A": 2.67, "Voronoi_volume_A3": 9.5, "Bader_charge_e": -0.72}, "top_over_its_two_ends_eV": {"r²SCAN": [0.53, 1.07]}, "top_over_the_lowest_form_eV": {"r²SCAN": 1.71}}, {"hop": 7, "between_forms": ["B", "G"], "atoms_that_move_A": [["C", 2.48]], "C_at_the_top": {"height_A": 0.46, "neighbours_A": {"Ru": [1.87, 1.9, 1.97]}, "next_atom_beyond_those_A": 2.38, "Voronoi_volume_A3": 10.7, "Bader_charge_e": -0.71}, "top_over_its_two_ends_eV": {"r²SCAN": [1.71, 0.54]}, "top_over_the_lowest_form_eV": {"r²SCAN": 1.79}}], "lowest_route_along_[0001]": {"hops_in_a_repeat": 4, "repeat_A": {"[0001]": 4.26, "[4-510]": 0.0}, "highest_hop": 3, "migration_barrier_eV": {"r²SCAN": 0.72, "PBEsol": 0.79, "RPBE": 0.68}}, "lowest_route_along_[4-510]": {"hops_in_a_repeat": 5, "repeat_A": {"[0001]": 0.0, "[4-510]": 7.15}, "highest_hop": 7, "migration_barrier_eV": {"r²SCAN": 1.79, "PBEsol": 1.94, "RPBE": 1.68}}}], "result": {"in the perfect crystal": {"carried_in_r²SCAN_by": "C as an interstitial", "activation_energy_eV": {"r²SCAN": 1.46, "PBEsol": 1.58, "RPBE": 1.39}}, "along [0001]": {"carried_in_r²SCAN_by": "C as an interstitial", "activation_energy_eV": {"r²SCAN": 0.72, "PBEsol": 0.79, "RPBE": 0.68}}, "along [4-510]": {"carried_in_r²SCAN_by": "C as an interstitial", "activation_energy_eV": {"r²SCAN": 1.79, "PBEsol": 1.94, "RPBE": 1.68}}, "segregation_energy_eV_negative_if_bound": {"r²SCAN": -1.29, "PBEsol": -1.3, "RPBE": -1.13}, "easiest_top_over_the_lowest_state_in_the_perfect_crystal_eV": {"r²SCAN": -0.57, "PBEsol": -0.52, "RPBE": -0.45}, "easiest_direction_less_the_perfect_crystal_eV": {"r²SCAN": -0.74, "PBEsol": -0.79, "RPBE": -0.72}, "agreement": "The methods agree on the sign. In r²SCAN, PBEsol and RPBE the activation energy is lower along the boundary. They span 0.07 eV, or 9% of the largest.", "with_the_segregation_energy_counted": {"about": "That difference plus the segregation energy is the change in the activation energy of the flux of C, while it's dilute and in equilibrium with the perfect crystal. A strongly bound one soon fills its sites, and then gains less.", "easiest_direction_less_the_perfect_crystal_eV": {"r²SCAN": -2.03, "PBEsol": -2.1, "RPBE": -1.85}, "agreement": "The methods agree on the sign. In r²SCAN, PBEsol and RPBE that flux has a lower activation energy along the boundary. They span 0.25 eV, or 12% of the largest."}, "log10_rates": {"about": "The common logarithm of (kT/h) exp(−E/kT), per second, with that activation energy as E. The prefactor is assumed, and entropies and correlation are left out, so it may be off by a few powers of ten.", "at_100_C": {"easiest direction": {"r²SCAN": 3.2, "PBEsol": 2.2, "RPBE": 3.7, "spread": 1.5}, "perfect crystal": {"r²SCAN": -6.8, "PBEsol": -8.4, "RPBE": -5.9, "spread": 2.5}}, "at_400_C": {"easiest direction": {"r²SCAN": 7.8, "PBEsol": 7.2, "RPBE": 8.1, "spread": 0.9}, "perfect crystal": {"r²SCAN": 2.2, "PBEsol": 1.3, "RPBE": 2.7, "spread": 1.4}}}}, "structures": {"of": "C as an interstitial, at the boundary, relaxed in r²SCAN", "cell_A": [[4.2623, 7.1544, 0.0], [-4.2623, 7.1544, 0.0], [0.0, 0.0, 24.4834]], "boundary_at_z_A": 12.24, "symbols": "Ru Ru Ru Ru Ru Ru Ru Ru Ru Ru Ru Ru Ru Ru Ru Ru Ru Ru Ru Ru Ru Ru Ru Ru Ru Ru Ru Ru Ru Ru Ru Ru Ru Ru Ru Ru Ru Ru Ru Ru Ru Ru Ru Ru Ru Ru Ru Ru Ru Ru Ru Ru Ru Ru Ru Ru Ru Ru Ru Ru Ru Ru Ru Ru Ru Ru Ru Ru Ru Ru Ru Ru Ru Ru Ru Ru Ru Ru Ru Ru Ru Ru Ru Ru Ru Ru Ru Ru Ru Ru Ru Ru Ru Ru Ru Ru Ru Ru Ru Ru Ru Ru Ru Ru Ru Ru Ru Ru C", "lowest_form_A": [[1.07, 2.71, 0.56], [3.2, 4.31, 0.59], [1.07, 0.13, 0.99], [3.2, 1.68, 1.77], [1.07, 2.33, 22.51], [3.2, 6.45, 23.43], [1.07, 4.99, 23.68], [3.2, 1.66, 23.88], [1.07, 9.87, 0.56], [3.2, 11.46, 0.59], [1.07, 7.28, 0.99], [3.2, 8.84, 1.77], [1.07, 9.48, 22.51], [3.2, 13.6, 23.43], [1.07, 12.14, 23.68], [3.2, 8.81, 23.88], [1.06, 4.82, 2.06], [3.2, 6.3, 2.33], [1.06, 2.24, 3.12], [3.2, 3.79, 3.29], [1.06, 6.86, 3.82], [3.2, 1.22, 4.28], [1.06, 4.3, 4.76], [3.2, 5.85, 5.02], [1.06, 1.74, 5.73], [3.19, 3.28, 5.97], [1.06, 6.36, 6.5], [3.19, 0.72, 6.9], [1.06, 3.81, 7.43], [3.19, 5.34, 7.67], [1.06, 1.25, 8.37], [3.19, 2.78, 8.65], [1.05, 5.87, 9.11], [3.19, 0.24, 9.55], [1.05, 3.28, 10.11], [3.19, 4.82, 10.24], [1.03, 0.79, 11.12], [3.17, 2.29, 11.36], [1.08, 5.46, 11.61], [3.21, 4.47, 12.81], [1.07, 2.9, 12.84], [3.28, 7.04, 13.18], [1.13, 5.46, 14.05], [3.18, 2.35, 14.32], [1.06, 0.86, 14.59], [3.21, 4.88, 15.41], [1.07, 3.34, 15.58], [3.2, 0.3, 16.13], [1.07, 5.94, 16.55], [3.2, 2.84, 17.03], [1.07, 1.31, 17.3], [3.2, 5.43, 18.0], [1.07, 3.89, 18.24], [3.2, 0.8, 18.76], [1.07, 6.43, 19.18], [3.2, 3.36, 19.7], [1.07, 1.83, 19.92], [3.2, 5.91, 20.65], [1.07, 4.38, 20.93], [3.2, 1.32, 21.36], [1.07, 6.96, 21.8], [3.2, 3.9, 22.41], [1.06, 11.97, 2.06], [3.2, 13.46, 2.33], [1.06, 9.4, 3.12], [3.2, 10.94, 3.29], [1.06, 14.01, 3.82], [3.2, 8.38, 4.28], [1.06, 11.46, 4.76], [3.19, 13.0, 5.02], [1.06, 8.9, 5.72], [3.2, 10.43, 5.98], [1.06, 13.52, 6.51], [3.19, 7.88, 6.9], [1.06, 10.97, 7.43], [3.19, 12.5, 7.67], [1.06, 8.42, 8.34], [3.19, 9.94, 8.65], [1.07, 13.02, 9.11], [3.2, 7.38, 9.53], [1.07, 10.44, 10.12], [3.19, 11.98, 10.27], [1.09, 7.94, 11.13], [3.2, 9.42, 11.39], [1.05, 12.64, 11.63], [3.18, 11.63, 12.83], [1.07, 10.05, 12.83], [2.87, 14.26, 12.86], [1.04, 12.62, 14.03], [3.21, 9.51, 14.32], [1.1, 8.02, 14.57], [3.2, 12.05, 15.4], [1.07, 10.5, 15.56], [3.2, 7.46, 16.09], [1.07, 13.09, 16.54], [3.2, 10.01, 17.03], [1.08, 8.47, 17.32], [3.2, 12.58, 18.0], [1.07, 11.05, 18.24], [3.2, 7.95, 18.77], [1.07, 13.59, 19.18], [3.2, 10.52, 19.7], [1.07, 8.98, 19.92], [3.2, 13.06, 20.65], [1.07, 11.54, 20.93], [3.2, 8.47, 21.36], [1.07, 14.11, 21.8], [3.2, 11.05, 22.41], [0.58, 7.1, 12.86]], "top_of_the_easiest_route_A": [[1.07, 2.71, 0.56], [3.2, 4.31, 0.59], [1.07, 0.13, 0.99], [3.2, 1.68, 1.77], [1.07, 2.33, 22.51], [3.2, 6.45, 23.43], [1.07, 4.99, 23.68], [3.2, 1.66, 23.88], [1.07, 9.87, 0.56], [3.2, 11.46, 0.59], [1.07, 7.28, 0.99], [3.2, 8.84, 1.77], [1.07, 9.48, 22.51], [3.2, 13.6, 23.43], [1.07, 12.14, 23.68], [3.2, 8.81, 23.88], [1.07, 4.81, 2.06], [3.21, 6.3, 2.33], [1.08, 2.23, 3.12], [3.21, 3.78, 3.29], [1.08, 6.84, 3.82], [3.21, 1.2, 4.28], [1.09, 4.28, 4.76], [3.22, 5.82, 5.02], [1.09, 1.71, 5.72], [3.22, 3.25, 5.97], [1.09, 6.33, 6.5], [3.23, 0.7, 6.9], [1.1, 3.77, 7.43], [3.23, 5.31, 7.66], [1.1, 1.22, 8.36], [3.24, 2.74, 8.65], [1.1, 5.83, 9.1], [3.22, 0.19, 9.52], [1.09, 3.22, 10.11], [3.27, 4.77, 10.23], [1.1, 0.71, 11.19], [3.21, 2.21, 11.4], [1.17, 5.32, 11.59], [3.23, 4.44, 12.82], [1.08, 2.87, 12.84], [3.16, 7.04, 13.23], [1.05, 5.49, 14.01], [3.18, 2.36, 14.35], [0.97, 0.89, 14.66], [3.16, 4.93, 15.39], [1.03, 3.41, 15.56], [3.16, 0.33, 16.14], [1.03, 5.97, 16.55], [3.16, 2.88, 17.03], [1.03, 1.34, 17.3], [3.17, 5.44, 18.0], [1.04, 3.91, 18.24], [3.17, 0.83, 18.78], [1.04, 6.45, 19.18], [3.18, 3.38, 19.7], [1.05, 1.85, 19.93], [3.18, 5.92, 20.65], [1.05, 4.39, 20.93], [3.19, 1.32, 21.36], [1.05, 6.96, 21.8], [3.19, 3.9, 22.41], [1.07, 11.97, 2.06], [3.21, 13.45, 2.33], [1.08, 9.38, 3.12], [3.21, 10.94, 3.29], [1.08, 13.99, 3.82], [3.22, 8.35, 4.28], [1.09, 11.44, 4.76], [3.22, 12.98, 5.02], [1.09, 8.87, 5.72], [3.22, 10.4, 5.97], [1.09, 13.48, 6.5], [3.22, 7.85, 6.9], [1.1, 10.94, 7.43], [3.24, 12.46, 7.66], [1.1, 8.37, 8.36], [3.24, 9.9, 8.65], [1.12, 12.98, 9.09], [3.26, 7.32, 9.52], [1.11, 10.4, 10.14], [3.22, 11.94, 10.26], [1.18, 7.94, 11.02], [3.26, 9.36, 11.41], [1.08, 12.66, 11.63], [3.17, 11.61, 12.81], [1.07, 10.01, 12.83], [3.02, 14.16, 13.44], [1.0, 12.62, 14.04], [3.16, 9.54, 14.32], [1.04, 8.02, 14.63], [3.16, 12.11, 15.37], [1.04, 10.55, 15.57], [3.16, 7.48, 16.11], [1.03, 13.12, 16.54], [3.17, 10.03, 17.03], [1.04, 8.49, 17.29], [3.17, 12.6, 18.0], [1.04, 11.06, 18.24], [3.17, 7.98, 18.77], [1.04, 13.61, 19.18], [3.18, 10.53, 19.7], [1.05, 9.0, 19.92], [3.18, 13.08, 20.65], [1.05, 11.55, 20.93], [3.18, 8.48, 21.36], [1.05, 14.12, 21.81], [3.19, 11.06, 22.41], [0.06, 6.84, 12.09]]}, "run_times": ["search for forms and paths on the learned potential PET-MAD, 14 runs (96 to 109 atoms): 2 to 1,686 s each on 8 vCPUs (AMD EPYC, Intel Xeon).", "search for forms and paths on the learned potential PET-MAD (109 atoms): 1,454 s on 16 vCPUs (AMD EPYC).", "r²SCAN relaxations of forms, paths and saddles in the DFT code, 34 runs (96 to 109 atoms): 174 to 5,864 s each on 8 vCPUs (AMD EPYC, Intel Xeon).", "r²SCAN single point, with a search for lower electronic states, in the DFT code, 15 runs (108 to 109 atoms): 34 to 56 s each on one H100.", "PBEsol stresses of the perfect crystal, for its lattice, in the DFT code (2 atoms): 13 s on 16 vCPUs (AMD EPYC).", "PBEsol single point, with a search for lower electronic states, in the DFT code, 9 runs (96 to 109 atoms): 264 to 1,317 s each on 8 vCPUs (AMD EPYC, Intel Xeon).", "RPBE stresses of the perfect crystal, for its lattice, in the DFT code (2 atoms): 13 s on 16 vCPUs (AMD EPYC).", "RPBE single point, with a search for lower electronic states, in the DFT code, 9 runs (96 to 109 atoms): 291 to 1,818 s each on 8 vCPUs (AMD EPYC, Intel Xeon).", "r²SCAN single point, with a search for lower electronic states, in the DFT code (108 atoms): 37 s on one H200.", "r²SCAN single point, with a search for lower electronic states, in the DFT code, 4 runs (96 to 97 atoms): 676 to 835 s each on 8 vCPUs (AMD EPYC)."]}